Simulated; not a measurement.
{"formula": "FrKTe5", "space_group": "Cm", "property": "orbital make-up of the electronic states", "method": {"name": "r²SCAN+rVV10, with Löwdin's projections of the states", "program": "our DFT code", "known_error": "In our tests on 61 crystals, our DFT code and VASP agreed within 0.05 eV on a centre and 1 point on a share nine times in ten, but another choice of orbitals often changes a share by 10 to 60% of itself, and typically moves a centre by 0.1 eV, or by 0.3 for an early metal's d and 0.7 for a metal's p."}, "notes": ["Our DFT code projects the states on free atoms' orbitals, made orthogonal by Löwdin's method, and our own script averages over energy, so counts and shares are approximate.", "A shell's centre is the mean energy of the middle 80% of its filled states, over all its element's atoms, and its marks are the means around their 10% and 90% points. Its count includes its share of the bonds, so a formally empty shell has one too.", "Energies are from the valence-band top, and states are counted down to −17 eV. A shell may have gaps between its marks, so its centre is a mean and needn't be a level. Weight in a distant band can pull a mark far out, and the centre too.", "The shares of the highest filled and the lowest empty state are means over any states that are degenerate with them. Those within 0.3 eV can differ, since a flatter band nearby can outweigh that state.", "The rest of the states lies in shells that aren't named, such as most elements' outer s, or in no orbital, as between the atoms. Most metals' empty p shells aren't projected on, so their neighbours' counts and shares take in part of that weight.", "These states are calculated without spin–orbit coupling, which would split Te 5p.", "The remaining notes are on the crystal's structure and ground state.", "Nearly all the compounds of Fr from which the hull is built are copies of like elements' compounds, so a missing competing phase is likelier than usual.", "Without spin–orbit coupling, a narrow gap in r²SCAN+rVV10 of a compound of Sb, Te, Hg or Tl can be too wide as well as too narrow."], "values": {"filled_shells": {"K 3p": {"electrons_per_atom": 6.0, "centre_eV": -14.61, "lower_mark_eV": -14.7, "upper_mark_eV": -14.6}, "Te 5s": {"electrons_per_atom": 1.9, "centre_eV": -11.0, "lower_mark_eV": -12.7, "upper_mark_eV": -7.4}, "Te 5p": {"electrons_per_atom": 4.3, "centre_eV": -2.49, "lower_mark_eV": -5.4, "upper_mark_eV": -0.7}}, "shares_within_0.3_eV_of_the_valence_band_top_percent": {"Te 5p": 96, "Te 5s": 1, "the rest": 3}, "shares_within_0.3_eV_of_the_conduction_band_bottom_percent": {"Te 5p": 85, "Te 5s": 10, "the rest": 5}, "shares_of_the_highest_filled_state_percent": {"Te 5p": 99, "the rest": 1}, "shares_of_the_lowest_empty_state_percent": {"Te 5p": 85, "Te 5s": 11, "the rest": 4}}, "structure": {"cell": {"a": 11.958, "b": 9.246, "c": 5.754, "beta": 117.47}, "sites": [["Fr", "2a", 0, 0, 0], ["K", "2a", 0.3653, 0, 0.7165], ["Te", "2a", 0.6821, 0, 0.3607], ["Te", "4b", 0.0927, 0.2679, 0.6058], ["Te", "4b", 0.2773, 0.2587, 0.1272]], "relaxed_in": "r²SCAN+rVV10", "starting_structure": "a guess, made by putting other elements into another crystal's structure, with its cell estimated from like compounds, by learned potentials and a fit to DFT's volumes"}, "ground_state": {"method": "r²SCAN+rVV10", "program": "our DFT code", "energy_above_hull_meV_per_atom": 19, "magnetic_order": "none"}, "notes_on_the_results": {"notes": ["The highest energy at which K 3p holds most of the states is −14.57 eV, and the next band begins 1.50 eV above that."]}, "run_times": {"this_property": ["Our DFT code, r²SCAN+rVV10 single point with density of states (7 atoms, 150 k-points, 704-point k-mesh for the density of states): 65 s on 16 vCPUs (Intel Xeon)."]}}